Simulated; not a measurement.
{"material": "Cc Cu₂SnS₃(010) on F-43m AlP(110)", "family": "junctions of semiconductors and insulators", "design": {"substrate": "AlP", "film": "Cu2SnS3", "fit": 1}, "method": "One abrupt interface between two stoichiometric slabs in vacuum, at 0 K, with the film strained to the substrate. Indices are on the axes of each space group's standard setting. Each crystal was relaxed beforehand in r²SCAN+rVV10 in VASP. The learned potential PET-MAD ranked its faces and endings, and with D3 chose the arrangement, and but for magnetic metals and some other magnets set the film's thinning and inner displacements and each slab's far face, which DFT holds as they are. r²SCAN+rVV10 in our DFT code (PAW, 480 eV, dipole correction) relaxed up to 6 Å on each side of the interface, and the same atoms of each slab alone, for up to three pairs of endings. The values are those of the pair with the highest work of separation less the cost of its two cuts, which is the potential's less what the bare slabs gain in DFT. Band edges are those of the unstrained bulk crystals in HSE06, plus any spin–orbit shift from r²SCAN in VASP, lined up by the atoms' potentials in each slab's middle, and followed to the interface along any field there.", "check_against_measurements": {"summary": "The valence offsets were compared with published measurements on 103 pairs, whatever face was measured, and the conduction offsets on 40, many of them derived from measured gaps. They were 0.91 and 0.93 eV off (root mean square). Half of the valence offsets were within 0.38 eV, but 19 missed by over 1 eV, and the worst by 3.9 eV. Sorted afterwards, those with a face that is said to be made neutral by a partly filled plane, or with a warning of a field, did no better than predicting no change, and those with a gap of over 6 eV were about 1.2 eV off. The work and the dipole are unchecked. About a fifth of the library was added after this comparison: most of its magnets, ordered alloys and semimetals, every crystal of over 24 atoms, and those with Pr, Nd or a noble gas.", "properties": {"valence offset": {"bar": "missed, with a mean error in a change of 0.92 eV, against a bar of 0.35 and 1.76 for predicting no change", "least_change_taken_as_resolved": "0.95 eV"}, "conduction offset": {"bar": "missed, with a mean error in a change of 0.70 eV, against a bar of 0.35 and 1.42 for predicting no change", "least_change_taken_as_resolved": "0.95 eV"}}}, "known_limit": "Our DFT code often warns that a k-mesh, which is shifted off Γ, lacks the crystal's symmetry. For 107 bulk crystals with that warning, the HSE06 gaps were within 0.1 eV of VASP's. Its effect on the slabs is untested.", "warnings": ["Nothing tests how far the two crystals would react in time, or whether this interface could be grown. Other faces, endings or oxygen contents can give very different values."], "caution": "Some of these results are doubtful; see the notes after them.", "substrate": {"formula": "AlP", "space_group": "F-43m", "lattice_lengths_A": [5.464, 5.464, 5.464], "face": "(110)", "cells_in_the_ending": 1, "outer_planes_before_relaxing": "AlP, AlP at 1.9 Å", "on_the_relaxed_bare_face": "each element's outermost atom lies at a depth of 0.0 Å for P and 0.6 Å for Al", "hse06_gap_eV": 2.27, "r2scan_rvv10_gap_without_spin_orbit_coupling_eV": 1.86, "spin_orbit_coupling_included": false, "bare_ionisation_energy_eV": 6.29, "bare_electron_affinity_eV": 4.02}, "film": {"formula": "Cu2SnS3", "space_group": "Cc", "lattice_lengths_A": [6.613, 11.466, 6.634], "face": "(010)", "cells_in_the_ending": 1, "outer_planes_before_relaxing": "CuSnS₂, Cu₂S₂ at 1.9 Å", "on_the_relaxed_bare_face": "each element's outermost atom lies at a depth of 0.0 Å for S, 0.7 Å for Cu and 0.8 Å for Sn", "note": "The lattice lengths are the unstrained crystal's, and the bare levels the strained film's.", "hse06_gap_eV": 0.6, "r2scan_rvv10_gap_without_spin_orbit_coupling_eV": 0.04, "spin_orbit_coupling_included": true, "bare_ionisation_energy_eV": 5.6, "bare_electron_affinity_eV": 5.0}, "fit": "1 cell of Cu₂SnS₃(010) on 2 of AlP(110), with [100] along [1-1-2], in 42.2 Å² and 88 atoms; the film is strained by +1.3% and +0.9% in the plane and −0.9% along its normal", "values": {"valence_offset_eV": 1.02, "conduction_offset_eV": -0.65, "work_of_separation_J_per_m2": 1.92, "shortest_distance_across_A": 2.25, "interface_dipole_eV": 0.33, "alignment": "straddling (type I), with the lower conduction edge in Cu₂SnS₃ and the higher valence edge in Cu₂SnS₃"}, "standard_errors": {}, "definitions": {"valence_offset_eV": "The film's valence edge less the substrate's.", "conduction_offset_eV": "The film's conduction edge less the substrate's.", "work_of_separation_J_per_m2": "The energy to part the interface into two relaxed slabs, with the film still strained.", "shortest_distance_across_A": "The shortest distance between an atom of the substrate and one of the film.", "interface_dipole_eV": "How far joining raises the film's levels against the substrate's, from where a common vacuum level puts them."}, "search": ["the learned potential PET-MAD, with D3's dispersion, relaxed 32 placings of 2 pairs of endings, and has a work of separation of 1.92 J/m² for this one", "AlP ends, before relaxing and in one cell of its face, in AlP, AlP at 1.9 Å", "Cu₂SnS₃ ends, before relaxing and in one cell of its face, in CuSnS₂, Cu₂S₂ at 1.9 Å"], "other_endings": ["in the same DFT with Cu₂SnS₃ ending in CuS, CuSnS₂ at 2.0 Å (the cut goes through a plane of Cu₂S₂, and leaves it partly filled, with CuS), which ranks 0.98 J/m² behind: valence offset +0.29 eV, conduction offset −1.37 eV, dipole −0.20 eV and work of separation 0.94 J/m², with a bare ionisation energy of 5.80 eV for Cu₂SnS₃ and Cu–P nearest across (its joined cell's furthest atom, of Cu, moved 0.77 Å)"], "bonding": "shortest distance across 2.25 Å (Cu–P, the film's atom first); contacts within 1.17 times their covalent radii and 0.7 Å of both atoms' shortest: Cu–P 2.4 per nm² at 2.25 Å, S–Al 4.7 per nm² at 2.30–2.31 Å, Sn–P 2.4 per nm² at 2.52 Å", "structure": {"cell_A": [[3.863, 5.464, 0.0], [-3.863, 5.464, 0.0], [0.0, 0.0, 53.76]], "symbols": "Al P Al P Al P Al P Al P Al P Al P Al P Al P Al P Al P Al P Al P Al P Al P Al P Al P Al P Al P Al P Cu S S Sn S Cu Cu S Sn S S Cu Cu S S Sn S Cu Cu S Sn S S Cu Cu S S Sn S Cu Cu S Sn S S Cu Cu S S Sn S Cu Cu S Sn S S Cu", "substrate_atoms": 40, "positions_from_the_learned_potential_A": [[-1.94, 7.79, 7.29], [-0.0, 1.22, 6.68], [-0.0, 0.0, 8.7], [1.93, 4.1, 8.8], [-1.93, 8.18, 10.73], [0.0, 1.34, 10.7], [0.0, 0.0, 12.64], [1.93, 4.1, 12.64], [1.93, 2.73, 14.57], [0.0, 1.37, 14.57], [0.0, 0.0, 16.51], [1.93, 4.1, 16.51], [1.93, 2.73, 18.44], [-0.0, 1.37, 18.44], [3.86, 5.46, 20.36], [1.93, 4.09, 20.36], [1.93, 2.77, 22.32], [0.01, 1.37, 22.3], [3.76, 5.42, 24.19], [1.93, 4.01, 24.29], [1.93, 7.79, 7.29], [-0.0, 6.69, 6.68], [-0.0, 5.47, 8.7], [-1.93, 4.1, 8.8], [1.93, 8.18, 10.73], [0.0, 6.81, 10.7], [0.0, 5.46, 12.64], [-1.93, 4.1, 12.64], [1.93, 8.2, 14.57], [0.0, 6.83, 14.57], [0.0, 5.46, 16.51], [-1.93, 4.1, 16.51], [1.93, 8.2, 18.44], [0.0, 6.83, 18.44], [0.01, 5.46, 20.36], [-1.93, 4.11, 20.36], [1.93, 8.16, 22.23], [-0.01, 6.83, 22.3], [0.09, 5.42, 24.19], [-1.94, 4.15, 24.13], [0.05, 4.87, 46.37], [1.9, 3.83, 47.02], [-1.79, 3.85, 47.08], [0.07, 10.31, 46.31], [0.0, 6.75, 45.14], [-1.94, 8.02, 45.12], [1.89, 8.12, 45.12], [-0.03, 1.34, 44.92], [-0.11, 5.28, 43.25], [2.01, 3.91, 43.2], [-2.04, 3.83, 43.13], [0.04, 10.75, 43.18], [1.97, 8.0, 41.26], [-0.12, 1.08, 41.22], [0.09, 6.64, 41.16], [-2.05, 7.98, 41.13], [-1.95, 3.98, 39.47], [-0.02, 10.68, 39.36], [-0.02, 5.21, 39.33], [1.91, 3.98, 39.22], [1.82, 7.98, 37.56], [0.09, 1.18, 37.53], [-0.11, 6.54, 37.47], [-1.89, 8.0, 37.43], [0.04, 5.27, 35.57], [1.82, 3.81, 35.54], [-1.84, 3.91, 35.48], [-0.11, 10.71, 35.44], [-0.02, 6.71, 33.78], [-1.95, 7.95, 33.67], [1.91, 7.95, 33.65], [-0.02, 1.25, 33.54], [-0.11, 5.25, 31.88], [2.02, 3.91, 31.84], [-2.04, 3.81, 31.78], [0.04, 10.74, 31.74], [1.97, 7.99, 29.9], [-0.12, 1.08, 29.86], [0.09, 6.64, 29.79], [-2.05, 7.98, 29.77], [-1.95, 3.97, 28.11], [-0.01, 10.67, 28.0], [-0.01, 5.18, 27.97], [1.93, 3.98, 27.88], [1.93, 8.09, 26.12], [0.07, 1.16, 26.15], [-0.08, 6.64, 26.15], [-1.95, 8.06, 26.05]], "relaxed_positions_A": [[-1.94, 7.79, 7.29], [-0.0, 1.22, 6.68], [-0.0, 0.0, 8.7], [1.93, 4.1, 8.8], [-1.93, 8.18, 10.73], [0.0, 1.34, 10.7], [0.0, 0.0, 12.64], [1.93, 4.1, 12.64], [1.93, 2.73, 14.57], [0.0, 1.37, 14.57], [0.0, 0.0, 16.51], [1.93, 4.1, 16.51], [1.93, 2.73, 18.44], [0.0, 1.37, 18.44], [3.85, 5.47, 20.37], [1.93, 4.1, 20.36], [1.93, 2.77, 22.33], [0.01, 1.37, 22.31], [3.77, 5.43, 24.22], [1.93, 4.02, 24.29], [1.93, 7.79, 7.29], [-0.0, 6.69, 6.68], [-0.0, 5.47, 8.7], [-1.93, 4.1, 8.8], [1.93, 8.18, 10.73], [0.0, 6.81, 10.7], [0.0, 5.46, 12.64], [-1.93, 4.1, 12.64], [1.93, 8.2, 14.57], [0.0, 6.83, 14.57], [0.0, 5.46, 16.51], [-1.93, 4.1, 16.51], [1.93, 8.2, 18.44], [0.0, 6.83, 18.44], [0.01, 5.47, 20.37], [-1.93, 4.11, 20.36], [1.93, 8.17, 22.25], [-0.01, 6.83, 22.31], [0.08, 5.43, 24.22], [-1.93, 4.15, 24.15], [0.05, 4.86, 46.39], [1.9, 3.82, 47.05], [-1.79, 3.84, 47.1], [0.07, 10.31, 46.34], [0.0, 6.74, 45.16], [-1.94, 8.01, 45.14], [1.89, 8.11, 45.14], [-0.03, 1.33, 44.94], [-0.11, 5.27, 43.27], [2.01, 3.9, 43.22], [-2.04, 3.82, 43.15], [0.04, 10.74, 43.2], [1.97, 8.0, 41.28], [-0.12, 1.07, 41.24], [0.09, 6.63, 41.18], [-2.05, 7.97, 41.15], [-1.95, 3.97, 39.49], [-0.02, 10.67, 39.38], [-0.02, 5.21, 39.35], [1.91, 3.97, 39.24], [1.82, 7.97, 37.58], [0.09, 1.17, 37.55], [-0.11, 6.54, 37.49], [-1.89, 8.0, 37.45], [0.04, 5.26, 35.6], [1.82, 3.8, 35.56], [-1.84, 3.9, 35.5], [-0.12, 10.7, 35.47], [-0.02, 6.7, 33.81], [-1.96, 7.94, 33.7], [1.91, 7.94, 33.67], [-0.02, 1.24, 33.56], [-0.11, 5.24, 31.9], [2.02, 3.9, 31.87], [-2.04, 3.8, 31.81], [0.04, 10.73, 31.77], [1.97, 7.98, 29.92], [-0.12, 1.07, 29.87], [0.08, 6.63, 29.81], [-2.05, 7.97, 29.79], [-1.94, 3.97, 28.13], [-0.0, 10.67, 28.01], [-0.01, 5.19, 27.99], [1.93, 3.97, 27.89], [1.94, 8.09, 26.15], [0.08, 1.17, 26.17], [-0.09, 6.64, 26.17], [-1.94, 8.07, 26.04]], "largest_force_eV_per_A": 0.03}, "notes_on_the_results": {"warnings": ["r²SCAN all but closes Cu₂SnS₃'s gap, so its edges are less sure."]}, "run_times": ["structure search with the learned potential PET-MAD and D3 (88 atoms): 207 s on 16 vCPUs (AMD EPYC).", "r²SCAN+rVV10 potentials and edges of a bulk crystal in our DFT code, 2 runs (2 to 12 atoms): 12 to 27 s each on 16 vCPUs (AMD EPYC, Intel Xeon).", "HSE06 band edges of a bulk crystal in our DFT code, 2 runs (2 to 12 atoms): 4 to 27 s each on 16 vCPUs (AMD EPYC).", "r²SCAN+rVV10 relaxation of a slab in our DFT code, 5 runs (40 to 88 atoms): 15 to 169 s each on 16 vCPUs (AMD EPYC).", "r²SCAN+rVV10 single point of a slab in our DFT code, 5 runs (40 to 88 atoms): 17 to 113 s each on 16 vCPUs (AMD EPYC)."]}